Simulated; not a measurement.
{"material": "Pm-3m ScRh₃(111) on C2/c CaGa₄O₇(100)", "family": "metals on semiconductors and insulators", "design": {"substrate": "CaGa4O7", "film": "ScRh3", "fit": 1}, "method": "One abrupt interface between two stoichiometric slabs in vacuum, at 0 K, with the film strained to the substrate. Indices are on the axes of each space group's standard setting. Each crystal was relaxed beforehand in r²SCAN+rVV10 in VASP. The learned potential PET-MAD ranked its faces and endings, and with D3 chose the arrangement, and but for magnetic metals and some other magnets set the film's thinning and inner displacements and each slab's far face, which DFT holds as they are. r²SCAN+rVV10 in our DFT code (PAW, 480 eV, dipole correction) relaxed up to 6 Å on each side of the interface, and the same atoms of each slab alone, for up to three pairs of endings. The values are those of the pair with the highest work of separation less the cost of its two cuts, which is the potential's less what the bare slabs gain in DFT. Band edges are those of the unstrained bulk crystals in HSE06, plus any spin–orbit shift from r²SCAN in VASP, lined up by the atoms' potentials in each slab's middle, and followed to the interface along any field there.", "check_against_measurements": {"summary": "The barriers were compared with published measurements on 249 pairs, whatever face was measured and with a pair's two barriers related by its measured gap, and were 0.45 eV off for electrons and 0.53 for holes (root mean square), with the largest misses on wide gaps. Their differences between two substrates under one metal beat predicting none, though for electrons only narrowly without the gaps of over 5 eV, but those between two metals on one substrate didn't: they were 0.44 eV off against 0.38, though 70% of those measured at 0.2 eV or more had the right sign. The works were compared with those of 62 pairs, mostly from liquid drops on ceramics or glass and then raised by 28% (the median by which the solid metals' calculated surface energies exceed their liquids' measured surface tensions), and were 0.76 J/m² too high on average, most of all on nitrides, SiC and diamond, and their differences were worse than predicting none (1.04 against 0.54 J/m²). The dipole is unchecked. Where two metals' barriers were calculated to differ by 0.65 eV or more, the measured difference was typically a third of that, so a ranking of metals is the calculation's, and may not hold in real contacts. The 25 electron barriers that were calculated at 0.6 eV or less, with 1.5 eV or more for holes, were 0.5 eV too low on average. About a fifth of the library was added after this comparison: most of its magnets, ordered alloys and semimetals, every crystal of over 24 atoms, and those with Pr, Nd or a noble gas. Eleven electron barriers with those metals, seven of them Cr's, were then 0.77 eV off, or 0.43 without Cr on BN, which was 2.2 eV too low. Three more were stopped unfinished.", "properties": {"electron barrier": {"bar": "missed, with an error in a change of substrate of 0.63 eV, against a bar of 0.40 and 1.31 for predicting no change", "least_change_taken_as_resolved": "0.65 eV"}, "hole barrier": {"bar": "missed, with an error in a change of substrate of 0.80 eV, against a bar of 0.40 and 1.71 for predicting no change", "least_change_taken_as_resolved": "0.8 eV"}}, "failed": {"a barrier's change between two metals on one substrate": "an error of 0.44 eV, against a bar of 0.40 and 0.38 for predicting no change", "work of separation": "an error in a change of 1.04 J/m², against a bar of 0.45 and 0.54 for predicting no change"}}, "known_limit": "Against measurements of liquid metals on crystals with a gap, this method's works of separation did worse than predicting no change. They are those of ideal, clean faces, and can be many times the measured ones, above all on diamond, SiC and nitrides.", "warnings": ["Nothing tests how far the two crystals would react in time, or whether this interface could be grown. Other faces, endings or oxygen contents can give very different values."], "caution": "Some of these results are doubtful; see the notes after them.", "substrate": {"formula": "CaGa4O7", "space_group": "C2/c", "lattice_lengths_A": [13.099, 9.117, 5.619], "face": "(100)", "cells_in_the_ending": 1, "outer_planes_before_relaxing": "O₂, Ga₂ at 0.4 Å, Ga₂O₄ at 1.0 Å, Ca₂O₂ at 2.4 Å", "on_the_relaxed_bare_face": "each element's outermost atom lies at a depth of 0.0 Å for O, 0.7 Å for Ga and 2.3 Å for Ca", "hse06_gap_eV": 4.48, "r2scan_rvv10_gap_without_spin_orbit_coupling_eV": 3.27, "spin_orbit_coupling_included": true, "bare_ionisation_energy_eV": 8.28, "bare_electron_affinity_eV": 3.8}, "film": {"formula": "ScRh3", "space_group": "Pm-3m", "lattice_lengths_A": [3.891, 3.891, 3.891], "face": "(111)", "cells_in_the_ending": 1, "outer_planes_before_relaxing": "ScRh₃, ScRh₃ at 2.2 Å", "on_the_relaxed_bare_face": "each element's outermost atom lies at a depth of 0.0 Å for Sc and 0.1 Å for Rh", "note": "The lattice lengths are the unstrained crystal's, and the bare levels the strained film's.", "bare_work_function_eV": 4.36}, "fit": "2 cells of ScRh₃(111) on 1 of CaGa₄O₇(100), with [10-1] along [001], in 51.2 Å² and 120 atoms; the film is strained by +2.1% and −4.3% in the plane and +0.9% along its normal", "values": {"electron_barrier_eV": 0.61, "hole_barrier_eV": 3.88, "work_of_separation_J_per_m2": 2.66, "shortest_distance_across_A": 2.2, "interface_dipole_eV": -0.04}, "standard_errors": {}, "definitions": {"electron_barrier_eV": "The substrate's conduction edge less the Fermi level.", "hole_barrier_eV": "The Fermi level less the substrate's valence edge.", "work_of_separation_J_per_m2": "The energy to part the interface into two relaxed slabs, with the film still strained.", "shortest_distance_across_A": "The shortest distance between an atom of the substrate and one of the film.", "interface_dipole_eV": "How far joining raises the film's levels against the substrate's, from where a common vacuum level puts them."}, "search": ["the learned potential PET-MAD, with D3's dispersion, relaxed 32 placings of 3 pairs of endings, and has a work of separation of 2.71 J/m² for this one", "CaGa₄O₇ ends, before relaxing and in one cell of its face, in O₂, Ga₂ at 0.4 Å, Ga₂O₄ at 1.0 Å, Ca₂O₂ at 2.4 Å", "ScRh₃ ends, before relaxing and in one cell of its face, in ScRh₃, ScRh₃ at 2.2 Å"], "other_endings": ["in the same DFT with CaGa₄O₇ ending in CaO, Ga₂O₄ at 1.5 Å, Ga₂ at 2.0 Å, O₂ at 2.4 Å (the cut goes through a plane of Ca₂O₂, and leaves it partly filled, with CaO), which ranks 0.85 J/m² behind: electron barrier 0.40 eV, hole barrier 4.08 eV, dipole +1.12 eV and work of separation 1.65 J/m², with a bare ionisation energy of 7.33 eV for CaGa₄O₇ and Sc–O nearest across (its joined cell's furthest atom, of Ca, moved 1.72 Å; less sure, for charge in r²SCAN's own bands and a rearranged joined cell)", "in the same DFT with CaGa₄O₇ ending in Ca₂O₂, Ga₂O₄ at 1.5 Å, Ga₂ at 2.0 Å, O₂ at 2.4 Å, which ranks 1.20 J/m² behind: electron barrier 0.43 eV, hole barrier 4.06 eV, dipole +2.20 eV and work of separation 1.50 J/m², with a bare ionisation energy of 6.22 eV for CaGa₄O₇ and Sc–O nearest across (its joined cell's furthest atom, of Ca, moved 0.78 Å; less sure, for charge in r²SCAN's own bands)"], "bonding": "shortest distance across 2.20 Å (Sc–O, the film's atom first); contacts within 1.17 times their covalent radii and 0.7 Å of both atoms' shortest: Sc–O 7.8 per nm² at 2.20–2.31 Å, Rh–O 3.9 per nm² at 2.26 Å, Rh–Ga 11.7 per nm² at 2.51–2.75 Å", "structure": {"cell_A": [[5.619, 0.0, 0.0], [0.0, 9.117, 0.0], [0.0, 0.0, 44.8]], "symbols": "O O Ga Ga Ga Ga O O O O Ca Ca O O O O O O Ga Ga Ga Ga O O O O Ga Ga Ga Ga O O O O Ca Ca O O O O O O Ga Ga Ga Ga O O O O Ga Ga Ga Ga O O O O Ca Ca O O O O O O Ga Ga Ga Ga O O Sc Rh Rh Rh Sc Rh Rh Rh Sc Rh Rh Rh Sc Rh Rh Rh Sc Rh Rh Rh Sc Rh Rh Rh Sc Rh Rh Rh Sc Rh Rh Rh Sc Rh Rh Rh Sc Rh Rh Rh Sc Rh Rh Rh Sc Rh Rh Rh", "substrate_atoms": 72, "positions_from_the_learned_potential_A": [[2.09, 5.29, 7.12], [4.9, 3.83, 7.12], [0.72, 8.23, 7.81], [3.53, 0.88, 7.82], [0.45, 5.01, 7.79], [3.26, 4.1, 7.79], [2.48, 8.51, 7.94], [5.29, 0.6, 7.93], [5.39, 6.77, 7.99], [2.58, 2.34, 7.99], [0.81, 2.08, 9.45], [3.62, 7.04, 9.46], [0.5, 4.29, 9.55], [3.31, 4.82, 9.55], [4.61, 2.23, 10.82], [1.8, 6.89, 10.82], [2.04, 0.62, 10.83], [4.85, 8.5, 10.83], [4.15, 3.98, 10.93], [1.34, 5.13, 10.93], [3.77, 0.75, 11.46], [0.96, 8.36, 11.46], [2.46, 3.98, 11.88], [5.26, 5.14, 11.88], [3.73, 0.58, 13.33], [0.93, 8.54, 13.33], [2.35, 3.78, 13.74], [5.16, 5.34, 13.74], [2.08, 0.57, 14.24], [4.89, 8.54, 14.24], [4.07, 3.96, 14.33], [1.26, 5.16, 14.33], [1.49, 2.28, 14.33], [4.3, 6.84, 14.33], [2.53, 6.43, 15.77], [5.34, 2.69, 15.77], [2.53, 8.78, 15.77], [5.34, 0.34, 15.77], [0.76, 6.84, 17.21], [3.57, 2.28, 17.21], [3.8, 5.16, 17.21], [0.99, 3.96, 17.21], [0.17, 8.54, 17.3], [2.98, 0.57, 17.3], [5.53, 5.34, 17.8], [2.72, 3.78, 17.8], [4.14, 8.54, 18.21], [1.33, 0.58, 18.21], [5.43, 5.15, 19.67], [2.63, 3.95, 19.66], [4.01, 8.33, 20.06], [1.2, 0.78, 20.06], [3.78, 5.13, 20.56], [0.97, 3.98, 20.52], [0.08, 8.57, 20.71], [2.89, 0.54, 20.72], [3.16, 6.82, 20.62], [0.36, 2.29, 20.62], [4.2, 1.91, 22.02], [1.38, 7.2, 22.01], [4.16, 4.27, 22.12], [1.36, 4.84, 22.08], [2.49, 2.22, 23.58], [5.26, 6.89, 23.54], [5.32, 0.86, 23.83], [2.49, 8.26, 23.82], [1.74, 3.89, 23.61], [4.54, 5.21, 23.67], [1.62, 0.76, 24.45], [4.43, 8.35, 24.43], [0.02, 3.84, 24.42], [2.78, 5.25, 24.42], [4.62, 5.68, 37.68], [0.41, 3.4, 37.59], [1.81, 5.68, 37.58], [3.2, 3.41, 37.59], [1.8, 4.11, 35.37], [0.38, 6.38, 35.41], [4.61, 4.1, 35.41], [3.23, 6.37, 35.41], [1.8, 7.08, 33.15], [3.21, 4.8, 33.15], [4.61, 7.08, 33.16], [0.4, 4.8, 33.15], [4.62, 5.51, 30.84], [0.39, 3.22, 30.91], [1.81, 5.49, 30.9], [3.23, 3.22, 30.9], [1.8, 3.92, 28.72], [0.49, 6.18, 28.58], [4.57, 3.91, 28.58], [3.14, 6.23, 28.59], [1.93, 6.88, 25.61], [3.21, 4.59, 26.48], [4.63, 6.87, 26.51], [0.37, 4.6, 26.47], [1.81, 1.12, 37.68], [3.22, 7.96, 37.59], [4.62, 1.12, 37.58], [0.39, 7.96, 37.59], [4.61, 8.67, 35.37], [3.19, 1.82, 35.41], [1.8, 8.66, 35.41], [0.42, 1.81, 35.41], [4.61, 2.52, 33.15], [0.4, 0.24, 33.15], [1.8, 2.52, 33.16], [3.21, 0.24, 33.15], [1.8, 0.96, 30.87], [3.2, 7.78, 30.91], [4.62, 0.94, 30.9], [0.41, 7.77, 30.93], [4.61, 8.46, 28.76], [3.26, 1.66, 28.62], [1.79, 8.47, 28.68], [0.35, 1.68, 28.59], [4.74, 2.24, 25.63], [0.42, 9.09, 26.53], [1.86, 2.33, 26.48], [3.23, 0.04, 26.53]], "relaxed_positions_A": [[2.09, 5.29, 7.12], [4.9, 3.83, 7.12], [0.72, 8.23, 7.81], [3.53, 0.88, 7.82], [0.45, 5.01, 7.79], [3.26, 4.1, 7.79], [2.48, 8.51, 7.94], [5.29, 0.6, 7.93], [5.39, 6.77, 7.99], [2.58, 2.34, 7.99], [0.81, 2.08, 9.45], [3.62, 7.04, 9.46], [0.5, 4.29, 9.55], [3.31, 4.82, 9.55], [4.61, 2.23, 10.82], [1.8, 6.89, 10.82], [2.04, 0.62, 10.83], [4.85, 8.5, 10.83], [4.15, 3.98, 10.93], [1.34, 5.13, 10.93], [3.77, 0.75, 11.46], [0.96, 8.36, 11.46], [2.46, 3.98, 11.88], [5.26, 5.14, 11.88], [3.73, 0.58, 13.33], [0.93, 8.54, 13.33], [2.35, 3.78, 13.74], [5.16, 5.34, 13.74], [2.08, 0.57, 14.24], [4.89, 8.54, 14.24], [4.07, 3.96, 14.33], [1.26, 5.16, 14.33], [1.49, 2.28, 14.33], [4.3, 6.84, 14.33], [2.53, 6.43, 15.77], [5.34, 2.69, 15.77], [2.53, 8.78, 15.77], [5.34, 0.34, 15.77], [0.76, 6.84, 17.21], [3.57, 2.28, 17.21], [3.8, 5.16, 17.21], [0.99, 3.96, 17.21], [0.17, 8.54, 17.3], [2.98, 0.57, 17.3], [5.53, 5.34, 17.8], [2.72, 3.78, 17.8], [4.14, 8.54, 18.21], [1.33, 0.58, 18.21], [5.41, 5.15, 19.65], [2.61, 3.95, 19.65], [4.01, 8.32, 20.07], [1.2, 0.78, 20.07], [3.76, 5.13, 20.55], [0.95, 3.98, 20.53], [0.09, 8.56, 20.7], [2.9, 0.54, 20.71], [3.14, 6.82, 20.59], [0.34, 2.29, 20.61], [4.2, 1.9, 22.04], [1.38, 7.2, 22.03], [4.17, 4.24, 22.09], [1.37, 4.86, 22.06], [2.42, 2.22, 23.51], [5.16, 6.9, 23.39], [5.31, 0.86, 23.84], [2.46, 8.26, 23.84], [1.71, 3.9, 23.6], [4.51, 5.21, 23.63], [1.63, 0.78, 24.47], [4.44, 8.32, 24.42], [-0.01, 3.86, 24.41], [2.76, 5.25, 24.41], [4.64, 5.66, 37.7], [0.43, 3.39, 37.6], [1.83, 5.67, 37.6], [3.22, 3.39, 37.6], [1.82, 4.1, 35.39], [0.4, 6.36, 35.42], [4.63, 4.09, 35.43], [3.25, 6.36, 35.42], [1.82, 7.06, 33.17], [3.23, 4.78, 33.17], [4.63, 7.06, 33.17], [0.42, 4.78, 33.17], [4.64, 5.5, 30.86], [0.42, 3.22, 30.92], [1.83, 5.49, 30.9], [3.24, 3.21, 30.91], [1.82, 3.9, 28.74], [0.51, 6.17, 28.61], [4.61, 3.88, 28.62], [3.17, 6.21, 28.61], [2.0, 6.91, 25.65], [3.26, 4.59, 26.51], [4.69, 6.89, 26.5], [0.38, 4.61, 26.51], [1.83, 1.11, 37.7], [3.24, 7.95, 37.6], [4.64, 1.11, 37.6], [0.41, 7.95, 37.6], [4.63, 8.65, 35.39], [3.21, 1.81, 35.42], [1.82, 8.65, 35.43], [0.44, 1.8, 35.42], [4.63, 2.51, 33.17], [0.42, 0.23, 33.17], [1.82, 2.51, 33.17], [3.23, 0.23, 33.17], [1.81, 0.95, 30.86], [3.22, 7.78, 30.92], [4.63, 0.94, 30.89], [0.43, 7.78, 30.93], [4.63, 8.44, 28.79], [3.26, 1.66, 28.61], [1.8, 8.45, 28.66], [0.37, 1.67, 28.56], [4.8, 2.22, 25.64], [0.42, 9.08, 26.52], [1.89, 2.37, 26.46], [3.29, 0.05, 26.53]], "largest_force_eV_per_A": 0.028}, "notes_on_the_results": {"warnings": ["The slab of CaGa₄O₇ carries a field, by which its levels are put 0.28 eV lower at the interface than in its middle. The values are less sure for that."]}, "run_times": ["structure search with the learned potential PET-MAD and D3 (120 atoms): 489 s on 16 vCPUs (Intel Xeon).", "r²SCAN+rVV10 potentials and edges of a bulk crystal in our DFT code (24 atoms): 10 s on 16 vCPUs (AMD EPYC).", "HSE06 band edges of a bulk crystal in our DFT code (24 atoms): 11 s on 60 vCPUs (AMD EPYC).", "r²SCAN+rVV10 relaxation of a slab in our DFT code, 7 runs (48 to 120 atoms): 34 to 370 s each on 16 vCPUs (AMD EPYC, Intel Xeon).", "r²SCAN+rVV10 single point of a slab in our DFT code, 7 runs (48 to 120 atoms): 44 to 621 s each on 16 vCPUs (AMD EPYC, Intel Xeon)."]}